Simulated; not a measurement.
{"series": "Local modes of Ge_Si–Si_N in β-Si₃N₄, by charge", "what_changes": "the charge", "about": "These values are gathered from the members' own records, and the series may have further members that aren't given here. A pair of members is compared in the methods that have both. The methods disagree on it if two put it in opposite orders, each by more than any stated margin, and it's otherwise too close to tell if one is within that margin. Signs are counted likewise. A percentage is null where the mean size is within the margin. Agreement between methods doesn't show that they're right.", "quantities": [{"quantity": "the harmonic wavenumber of the highest local vibrational mode of the defect's light atoms and their neighbours, in cm⁻¹"}]}